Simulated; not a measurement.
{"formula": "RaSeO3", "space_group": "P2_1/m", "property": "effective masses", "method": {"name": "r²SCAN without spin–orbit coupling or phonons, as the bare bands' conductivity masses, averaged over each edge's carriers at 300 K", "program": "The DFT code and BoltzTraP2 26.3.1", "known_error": "In our tests against HSE06 with spin–orbit coupling, r²SCAN's mean masses were 8% off for the electrons of 12 semiconductors and 13% off for the holes of nine, which were mostly too light."}, "notes": ["A carrier's mass is the harmonic mean over directions.", "The distance to the next band is the least at one k-point, among the states within 0.1 eV of the edge.", "Coordinates of k are in the reciprocal axes of the conventional cell.", "The remaining notes are on the crystal's structure and ground state.", "Nearly all the compounds of Ra from which the hull is built are copies of like elements' compounds, so a missing competing phase is likelier than usual.", "The gap in r²SCAN is typically 20 to 30% too narrow, by our tests."], "structure": {"cell": {"a": 4.838, "b": 5.765, "c": 7.051, "beta": 107.38}, "sites": [["Ra", "2e", 0.1561, 0.25, 0.2903], ["Se", "2e", 0.4327, 0.25, 0.8363], ["O", "2e", 0.7977, 0.25, 0.8785], ["O", "4f", 0.3251, 0.0209, 0.6796]], "relaxed_in": "r²SCAN", "starting_structure": "a guess, made by putting other elements into another crystal's structure, with its cell estimated from like compounds, by learned potentials and a fit to DFT's volumes"}, "values": {"electron_mass_mₑ": 1.7, "electron_masses_by_direction_mₑ": {"at 2° from the normal to the bc plane": 1.3, "along b": 1.6, "at 2° from c": 2.9}, "electron_density_of_states_mass_mₑ": 2.6, "effective_density_of_conduction_states_at_300_K_per_cm3": 1e+20, "conduction_bottom_at": "near k = (0.5, 0.3, −0.5)", "distance_to_the_next_conduction_band_eV": 0.13, "hole_mass_mₑ": 2.3, "hole_masses_by_direction_mₑ": {"at 7° from [10−1]": 1.6, "at 22° from the normal to the bc plane": 2.0, "along b": 5.2}, "hole_density_of_states_mass_mₑ": 3.7, "effective_density_of_valence_states_at_300_K_per_cm3": 1.8e+20, "valence_top_at": "near k = (0.5, 0.3, −0.5)", "distance_to_the_next_valence_band_eV": 0.0}, "ground_state": {"method": "r²SCAN", "program": "dft", "energy_above_hull_meV_per_atom": 0, "magnetic_order": "none"}, "run_times": {"this_property": ["r²SCAN single point with band energies, 2 runs (10 atoms, 48 k-points): 16 s (bands at 1 k-point) and 34 s (bands at 84 k-points) on 4 vCPUs (Intel Xeon).", "r²SCAN single point with band energies, 4 runs (10 atoms, 48 k-points): from 14 s (bands at 269 k-points) to 24 s (bands at 320 k-points) on 16 vCPUs (Intel Xeon), summing to 72 s.", "BoltzTraP2, band interpolation and Boltzmann transport (10 atoms, 4 bands, 587 irreducible k-points): 6 s on 4 vCPUs (Intel Xeon).", "Together these used 23 vCPU-minutes."]}}